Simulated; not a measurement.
{"series": "Local modes of S on a site of N paired with another defect, in wurtzite GaN", "what_changes": "the partner, with the pair's charge", "about": "These values are gathered from the members' own records, and the series may have further members that aren't given here. A pair of members is compared in the methods that have both. The methods disagree on it if two put it in opposite orders, each by more than any stated margin, and it's otherwise too close to tell if one is within that margin. Signs are counted likewise. A percentage is null where the mean size is within the margin. Agreement between methods doesn't show that they're right.", "quantities": [{"quantity": "the harmonic wavenumber of the highest local vibrational mode of the defect's light atoms and their neighbours, in cm⁻¹", "methods_and_checks": ["Plane-wave PAW DFT in VASP, by finite displacements, in cells of 64 to 224 sites. Each method relaxes the defect itself, on one fixed lattice. A mode counts as local only outside the host's phonon bands, so a defect with none may still vibrate faster than one whose mode lies in a gap between them. Another method's value is for the mode that is highest in r²SCAN, though it may not be that method's own highest. It's r²SCAN's value times their ratio, which may be from a smaller cell or fewer k-points. A small v is a vacancy. For modes of heavier atoms, r²SCAN passed a check against 45 measured lines in semiconductors, with none in an oxide. It found no mode for one. Its harmonic values of the rest were 2.0% off on average and 9% at worst, and its changes between defects in one host were 8% off, with the right sign in 269 of the 270 that were over 3%. HSE06 was about 2% off, and PBEsol and RPBE 3 to 4% too low."], "members": [{"member": "S_N–v_Ga(+1)", "note": "In r²SCAN it lies in the gap between the host's phonon bands, from 342 to 538 cm⁻¹. The light atom with the largest share is S (68%), which is nearest to Ga at 2.29 Å and Ga at 2.29 Å. Its spin is undecided.", "r²SCAN": 356.0, "HSE06": 356.0, "PBEsol": 331.0, "RPBE": 338.0}, {"member": "S_N–v_Ga(-1)", "note": "In r²SCAN it lies in the gap between the host's phonon bands, from 342 to 538 cm⁻¹. The light atom with the largest share is S (42%), which is nearest to Ga at 2.24 Å and Ga at 2.26 Å.", "r²SCAN": 403.0, "HSE06": 400.0}, {"member": "S_N–v_Ga(-2)", "note": "In r²SCAN it lies in the gap between the host's phonon bands, from 342 to 538 cm⁻¹. The light atom with the largest share is S (48%), which is nearest to Ga at 2.24 Å and Ga at 2.24 Å.", "r²SCAN": 404.0, "HSE06": 401.0, "PBEsol": 386.0, "RPBE": 397.0}, {"member": "S_N–v_N(+1)", "note": "In r²SCAN it lies in the gap between the host's phonon bands, from 342 to 538 cm⁻¹. The light atom with the largest share is S (77%), which is nearest to Ga at 2.25 Å and Ga at 2.26 Å.", "r²SCAN": 399.0, "HSE06": 396.0, "PBEsol": 387.0, "RPBE": 394.0}, {"member": "S_N–v_N(0)", "note": "In r²SCAN it lies in the gap between the host's phonon bands, from 342 to 538 cm⁻¹. The light atom with the largest share is S (76%), which is nearest to Ga at 2.26 Å and Ga at 2.28 Å. Its form may be metastable in r²SCAN.", "r²SCAN": 384.0, "HSE06": 382.0, "PBEsol": 371.0, "RPBE": 379.0}, {"member": "Ca_Ga–S_N(0)", "note": "In r²SCAN it lies in the gap between the host's phonon bands, from 342 to 538 cm⁻¹. The light atom with the largest share is S (69%), which is nearest to Ga at 2.22 Å and Ga at 2.22 Å.", "r²SCAN": 415.0, "HSE06": 413.0, "PBEsol": 402.0, "RPBE": 413.0}, {"member": "S_N–Sc_Ga(+1)", "note": "In r²SCAN it lies in the gap between the host's phonon bands, from 342 to 538 cm⁻¹. The light atom with the largest share is S (75%), which is nearest to Ga at 2.24 Å and Ga at 2.25 Å.", "r²SCAN": 397.0, "HSE06": 395.0, "PBEsol": 382.0, "RPBE": 391.0}, {"member": "Mn_Ga–S_N(+1)", "note": "In r²SCAN it lies in the gap between the host's phonon bands, from 342 to 538 cm⁻¹. The light atom with the largest share is S (75%), which is nearest to Ga at 2.24 Å and Ga at 2.24 Å.", "r²SCAN": 406.0, "HSE06": 405.0, "PBEsol": 392.0, "RPBE": 400.0}, {"member": "Mn_Ga–S_N(0)", "note": "In r²SCAN it lies in the gap between the host's phonon bands, from 342 to 538 cm⁻¹. The light atom with the largest share is S (75%), which is nearest to Ga at 2.23 Å and Ga at 2.23 Å.", "r²SCAN": 413.0, "HSE06": 412.0, "PBEsol": 397.0, "RPBE": 405.0}, {"member": "Fe_Ga–S_N(+1)", "note": "In r²SCAN it lies in the gap between the host's phonon bands, from 342 to 538 cm⁻¹. The light atom with the largest share is S (74%), which is nearest to Ga at 2.25 Å and Ga at 2.25 Å.", "r²SCAN": 397.0, "HSE06": 398.0, "PBEsol": 383.0, "RPBE": 392.0}, {"member": "Fe_Ga–S_N(0)", "note": "In r²SCAN it lies in the gap between the host's phonon bands, from 342 to 538 cm⁻¹. The light atom with the largest share is S (75%), which is nearest to Ga at 2.23 Å and Ga at 2.23 Å.", "r²SCAN": 417.0, "HSE06": 415.0, "PBEsol": 406.0, "RPBE": 413.0}, {"member": "S_N–Zn_Ga(0)", "note": "In r²SCAN it lies in the gap between the host's phonon bands, from 342 to 538 cm⁻¹. The light atom with the largest share is S (76%), which is nearest to Ga at 2.23 Å and Ga at 2.23 Å.", "r²SCAN": 415.0, "HSE06": 414.0, "PBEsol": 403.0, "RPBE": 410.0}, {"member": "Cd_Ga–S_N(0)", "note": "In r²SCAN it lies in the gap between the host's phonon bands, from 342 to 538 cm⁻¹. The light atom with the largest share is S (75%), which is nearest to Ga at 2.21 Å and Ga at 2.21 Å.", "r²SCAN": 428.0, "HSE06": 426.0, "PBEsol": 415.0, "RPBE": 422.0}], "agreement": {"margin": 10.0, "all methods": {"on_each_member's_sign": {"agree": 13, "disagree": 0}, "on_each_pair's_order": {"agree": 48, "disagree": 0, "too_close_to_tell": 30}}, "HSE06 against r²SCAN": {"on_each_member's_sign": {"agree": 13, "disagree": 0}, "on_each_pair's_order": {"agree": 51, "disagree": 0, "too_close_to_tell": 27}, "mean_difference": -1.62, "mean_absolute_difference_as_percent_of_the_mean_size": 0.4, "mean_absolute_difference_in_changes_between_members_as_percent_of_their_mean_size": 6.9}, "PBEsol against r²SCAN": {"on_each_member's_sign": {"agree": 12, "disagree": 0}, "on_each_pair's_order": {"agree": 44, "disagree": 0, "too_close_to_tell": 22}, "mean_difference": -14.7, "mean_absolute_difference_as_percent_of_the_mean_size": 3.6, "mean_absolute_difference_in_changes_between_members_as_percent_of_their_mean_size": 18.5}, "RPBE against r²SCAN": {"on_each_member's_sign": {"agree": 12, "disagree": 0}, "on_each_pair's_order": {"agree": 44, "disagree": 0, "too_close_to_tell": 22}, "mean_difference": -6.42, "mean_absolute_difference_as_percent_of_the_mean_size": 1.6, "mean_absolute_difference_in_changes_between_members_as_percent_of_their_mean_size": 17.4}}}]}